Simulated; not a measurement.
{"series": "Ordered monolayers: R = 1H,1H,2H,2H-perfluorodecyl; bare hexagonal La₂O₃(0001); 2.49 molecules per nm²", "what_changes": "the head", "about": "These values are gathered from the members' own records, and the series may have further members that aren't given here. A pair of members is compared in the methods that have both. The methods disagree on it if two put it in opposite orders, each by more than any stated margin, and it's otherwise too close to tell if one is within that margin. Signs are counted likewise. A percentage is null where the mean size is within the margin. Agreement between methods doesn't show that they're right.", "quantities": [{"quantity": "the energy of the equation, per molecule, in eV", "methods_and_checks": ["Plane-wave PAW DFT in VASP 6.6.1, at 0 K with no vibrations. rev-vdW-DF2 relaxed the structures, and r²SCAN+rVV10, optB88-vdW and BEEF-vdW are single points on those. These calculations missed our marks against measured monolayers, as their changes of work function are off by 69 to 87%, mostly too negative, and their energies are unchecked. A second, harder search of 55 random layers found a packing over 0.1 eV lower for 3 of them, by up to 0.3 eV (16%). It moved their changes of work function, which depend strongly on the packing, by about 0.14 eV (12%) on average, and by up to 1.6 eV."], "members": [{"member": "R–COOH → RCOO* + H*", "note": "One of the face's O has moved by 1.1 Å under the layer, and the values include that change of the face.", "rev-vdW-DF2": -2.53, "r²SCAN+rVV10": -2.88, "optB88-vdW": -3.12, "BEEF-vdW": -2.49}, {"member": "R–NH₂ → RNH₂*", "rev-vdW-DF2": -1.32, "r²SCAN+rVV10": -1.48, "optB88-vdW": -1.82, "BEEF-vdW": -1.28}, {"member": "R–OH → RO* + H*", "note": "One of the face's O has moved by 0.9 Å under the layer, and the values include that change of the face.", "rev-vdW-DF2": -1.64, "r²SCAN+rVV10": -1.97, "optB88-vdW": -2.06, "BEEF-vdW": -1.4}, {"member": "R–PO(OH)₂ → RPO₃H* + H*", "note": "Protons moved as it relaxed. In each cell the molecules have given 2 to the face, where by the equation they give 1. The values are of the relaxed structure. One of the face's O has moved by 1.2 Å under the layer, and the values include that change of the face.", "rev-vdW-DF2": -4.19, "r²SCAN+rVV10": -4.7, "optB88-vdW": -4.79, "BEEF-vdW": -3.99}, {"member": "R–SH → RS* + H*", "note": "One of the face's O has moved by 1.1 Å under the layer, and the values include that change of the face.", "rev-vdW-DF2": -1.75, "r²SCAN+rVV10": -2.08, "optB88-vdW": -2.21, "BEEF-vdW": -1.72}, {"member": "R–SO₃H → RSO₃* + H*", "note": "One of the face's O has moved by 1.1 Å under the layer, and the values include that change of the face.", "rev-vdW-DF2": -3.23, "r²SCAN+rVV10": -3.67, "optB88-vdW": -3.79, "BEEF-vdW": -3.18}], "agreement": {"margin": 0.1, "all methods": {"on_each_member's_sign": {"agree": 6, "disagree": 0}, "on_each_pair's_order": {"agree": 15, "disagree": 0}}, "r²SCAN+rVV10 against rev-vdW-DF2": {"on_each_member's_sign": {"agree": 6, "disagree": 0}, "on_each_pair's_order": {"agree": 15, "disagree": 0}, "mean_difference": -0.353, "mean_absolute_difference_as_percent_of_the_mean_size": 14.5, "mean_absolute_difference_in_changes_between_members_as_percent_of_their_mean_size": 10.6}, "optB88-vdW against rev-vdW-DF2": {"on_each_member's_sign": {"agree": 6, "disagree": 0}, "on_each_pair's_order": {"agree": 15, "disagree": 0}, "mean_difference": -0.522, "mean_absolute_difference_as_percent_of_the_mean_size": 21.4, "mean_absolute_difference_in_changes_between_members_as_percent_of_their_mean_size": 6.8}, "BEEF-vdW against rev-vdW-DF2": {"on_each_member's_sign": {"agree": 6, "disagree": 0}, "on_each_pair's_order": {"agree": 15, "disagree": 0}, "mean_difference": 0.1, "mean_absolute_difference_as_percent_of_the_mean_size": 4.1, "mean_absolute_difference_in_changes_between_members_as_percent_of_their_mean_size": 7.7}}}, {"quantity": "the change of work function, in eV", "methods_and_checks": ["Plane-wave PAW DFT in VASP 6.6.1, at 0 K with no vibrations. rev-vdW-DF2 relaxed the structures, and r²SCAN+rVV10, optB88-vdW and BEEF-vdW are single points on those. These calculations missed our marks against measured monolayers, as their changes of work function are off by 69 to 87%, mostly too negative, and their energies are unchecked. A second, harder search of 55 random layers found a packing over 0.1 eV lower for 3 of them, by up to 0.3 eV (16%). It moved their changes of work function, which depend strongly on the packing, by about 0.14 eV (12%) on average, and by up to 1.6 eV."], "members": [{"member": "R–COOH → RCOO* + H*", "note": "One of the face's O has moved by 1.1 Å under the layer, and the values include that change of the face.", "rev-vdW-DF2": 0.44, "r²SCAN+rVV10": 0.49, "optB88-vdW": 0.45, "BEEF-vdW": 0.52}, {"member": "R–NH₂ → RNH₂*", "rev-vdW-DF2": -0.59, "r²SCAN+rVV10": -0.55, "optB88-vdW": -0.59, "BEEF-vdW": -0.58}, {"member": "R–OH → RO* + H*", "note": "One of the face's O has moved by 0.9 Å under the layer, and the values include that change of the face.", "rev-vdW-DF2": -1.1, "r²SCAN+rVV10": -1.05, "optB88-vdW": -1.1, "BEEF-vdW": -1.01}, {"member": "R–PO(OH)₂ → RPO₃H* + H*", "note": "Protons moved as it relaxed. In each cell the molecules have given 2 to the face, where by the equation they give 1. The values are of the relaxed structure. One of the face's O has moved by 1.2 Å under the layer, and the values include that change of the face.", "rev-vdW-DF2": -0.31, "r²SCAN+rVV10": -0.22, "optB88-vdW": -0.3, "BEEF-vdW": -0.18}, {"member": "R–SH → RS* + H*", "note": "One of the face's O has moved by 1.1 Å under the layer, and the values include that change of the face.", "rev-vdW-DF2": -0.02, "r²SCAN+rVV10": 0.02, "optB88-vdW": 0.0, "BEEF-vdW": 0.09}, {"member": "R–SO₃H → RSO₃* + H*", "note": "One of the face's O has moved by 1.1 Å under the layer, and the values include that change of the face.", "rev-vdW-DF2": -0.35, "r²SCAN+rVV10": -0.32, "optB88-vdW": -0.35, "BEEF-vdW": -0.24}], "agreement": {"margin": 0.3, "all methods": {"on_each_member's_sign": {"agree": 3, "disagree": 0, "too_close_to_tell": 3}, "on_each_pair's_order": {"agree": 11, "disagree": 0, "too_close_to_tell": 4}}, "r²SCAN+rVV10 against rev-vdW-DF2": {"on_each_member's_sign": {"agree": 4, "disagree": 0, "too_close_to_tell": 2}, "on_each_pair's_order": {"agree": 11, "disagree": 0, "too_close_to_tell": 4}, "mean_difference": 0.05, "mean_absolute_difference_as_percent_of_the_mean_size": 10.7, "mean_absolute_difference_in_changes_between_members_as_percent_of_their_mean_size": 3.6}, "optB88-vdW against rev-vdW-DF2": {"on_each_member's_sign": {"agree": 4, "disagree": 0, "too_close_to_tell": 2}, "on_each_pair's_order": {"agree": 11, "disagree": 0, "too_close_to_tell": 4}, "mean_difference": 0.00667, "mean_absolute_difference_as_percent_of_the_mean_size": 1.4, "mean_absolute_difference_in_changes_between_members_as_percent_of_their_mean_size": 1.5}, "BEEF-vdW against rev-vdW-DF2": {"on_each_member's_sign": {"agree": 3, "disagree": 0, "too_close_to_tell": 3}, "on_each_pair's_order": {"agree": 11, "disagree": 0, "too_close_to_tell": 4}, "mean_difference": 0.0883, "mean_absolute_difference_as_percent_of_the_mean_size": 18.9, "mean_absolute_difference_in_changes_between_members_as_percent_of_their_mean_size": 7.5}}}]}